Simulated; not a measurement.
{"formula": "Y5NiGa2", "space_group": "Pbam", "property": "orbital make-up of the electronic states", "method": {"name": "r²SCAN, with Löwdin's projections of the states", "program": "our DFT code", "known_error": "In our tests on 61 crystals, our DFT code and VASP agreed within 0.05 eV on a centre and 1 point on a share nine times in ten, but another choice of orbitals often changes a share by 10 to 60% of itself, and typically moves a centre by 0.1 eV, or by 0.3 for an early metal's d and 0.7 for a metal's p."}, "notes": ["Our DFT code projects the states on free atoms' orbitals, made orthogonal by Löwdin's method, and our own script averages over energy, so counts and shares are approximate.", "A shell's centre is the mean energy of the middle 80% of its filled states, over all its element's atoms, and its marks are the means around their 10% and 90% points. Its count includes its share of the bonds, so a formally empty shell has one too.", "Energies are from the Fermi level, and states are counted down to −12 eV, or −17 for Y 4d, Ga 4s and Ga 4p. A shell may have gaps between its marks, so its centre is a mean and needn't be a level. Weight in a distant band can pull a mark far out, and the centre too.", "Densities of states are of both spins, and are converged to about 5%, except beside narrow peaks and in dips. Those at the Fermi level are averaged over about 0.1 eV, so beside a steep edge they take in its tail.", "The rest of the states lies in shells that aren't named, such as most elements' outer s, or in no orbital, as between the atoms. Most metals' empty p shells aren't projected on, so their neighbours' counts and shares take in part of that weight.", "The d shell of Y is wide enough to take in part of the neighbours' states, so its weight in the filled states and at the Fermi level can be too high."], "values": {"filled_shells": {"Y 4d": {"electrons_per_atom": 2.0, "centre_eV": -1.51, "lower_mark_eV": -4.3, "upper_mark_eV": -0.3}, "Ni 3d": {"electrons_per_atom": 8.9, "centre_eV": -2.16, "lower_mark_eV": -2.5, "upper_mark_eV": -1.7}, "Ga 4s": {"electrons_per_atom": 1.2, "centre_eV": -6.08, "lower_mark_eV": -6.8, "upper_mark_eV": -4.3}, "Ga 4p": {"electrons_per_atom": 2.6, "centre_eV": -1.41, "lower_mark_eV": -3.0, "upper_mark_eV": -0.3}}, "states_at_the_fermi_level_per_eV_per_atom": 0.78, "mean_states_per_eV_per_atom_in_ranges_from_the_fermi_level": {"−1.5 to 0 eV": 0.84, "−0.3 to 0 eV": 0.78, "0 to 0.3 eV": 0.85, "0 to 1.5 eV": 0.92}, "shares_at_the_fermi_level_percent": {"Y 4d": 65, "Ga 4p": 19, "Ni 3d": 5, "Ga 4s": 1, "the rest": 12}, "states_at_the_fermi_level_per_eV_per_atom_of_its_element": {"Y 4d": 0.81, "Ni 3d": 0.29, "Ga 4s": 0.018, "Ga 4p": 0.58}}, "structure": {"cell": {"a": 7.235, "b": 12.132, "c": 4.531}, "sites": [["Y", "2a", 0, 0, 0], ["Y", "4g", 0.1441, 0.29, 0], ["Y", "4h", 0.1815, 0.5803, 0.5], ["Ni", "2c", 0, 0.5, 0], ["Ga", "4h", 0.0795, 0.835, 0.5]], "relaxed_in": "r²SCAN", "starting_structure": "a guess, made by putting other elements into a known structure and scaling its cell"}, "ground_state": {"method": "r²SCAN", "program": "our DFT code", "energy_above_hull_meV_per_atom": 46, "magnetic_order": "none"}, "notes_on_the_results": {"notes": ["Within 1.5 eV of the Fermi level the density of states, per eV and atom and averaged over about 0.1 eV, is highest (1.14) at +0.95 eV. Within 1.5 eV of the Fermi level it is lowest (0.52) at −1.45 eV."]}, "run_times": {"this_property": ["Our DFT code, r²SCAN single point with density of states (16 atoms, 120 k-points, 810-point k-mesh for the density of states): 37 s on 16 vCPUs (AMD EPYC)."]}}